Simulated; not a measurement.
{"formula": "SrVOF5", "space_group": "Pbcm", "property": "elastic stiffness", "method": {"name": "r²SCAN, from the stresses under strains of about 1% with the atoms relaxed, at 0 K", "program": "dft", "known_error": "In our tests of r²SCAN on semiconductors and insulators without moments, the bulk modulus was typically 6% from the measured one (167 crystals), and the shear modulus 4%, mostly too high (57)."}, "notes": ["The constants are the independent ones, in Voigt's notation, with x along a and y in the plane of a and b.", "The remaining notes are on the crystal's structure and ground state.", "In our tests on thirteen oxides of pentavalent V, the gap in r²SCAN was from 13% narrower than the measured one to 30% wider, and more often wider."], "caution": "Some of these results are doubtful; see the notes after them.", "structure": {"cell": {"a": 4.754, "b": 9.703, "c": 9.34}, "sites": [["Sr", "4c", 0.0039, 0.25, 0], ["V", "4d", 0.3953, 0.5487, 0.25], ["O", "4d", 0.3532, 0.9441, 0.25], ["F", "4d", 0.0515, 0.6883, 0.25], ["F", "8e", 0.1778, 0.0315, 0.6105], ["F", "8e", 0.5132, 0.6694, 0.1108]], "relaxed_in": "r²SCAN", "starting_structure": "a guess, made by putting other elements into another crystal's structure, and relaxing or resizing it with learned potentials"}, "values": {"bulk_modulus_GPa": null, "shear_modulus_GPa": null, "young_modulus_GPa": null, "poisson_ratio": null, "elastically_stable": false, "elastic_constants_GPa": {"C11": 65.3, "C12": 19.1, "C13": 28.0, "C22": 66.1, "C23": 41.1, "C33": 99.0, "C44": 25.2, "C55": -15.4, "C66": 6.2}, "density_g_per_cm3": 3.85}, "ground_state": {"method": "r²SCAN", "program": "dft", "energy_above_hull_meV_per_atom": 0, "magnetic_order": "none"}, "notes_on_the_results": {"notes": ["The crystal is mechanically unstable, and has no moduli: the strain ε₅ lowers its energy."]}, "run_times": {"this_property": ["r²SCAN relaxation in a fixed cell for the elastic constants, 7 runs (32 atoms, 54 k-points): from 17 s (2 steps) to 57 s (7 steps) on 16 vCPUs (Intel Xeon), summing to 4.2 min."]}}